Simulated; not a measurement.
{"property": "segregation of a dopant, solute or vacancy to a planar fault", "host": "Si", "host_structure": "hexagonal-diamond", "fault": "I3 (T2) stacking fault on (0 0 0 1)", "guest": "B on a site of Si, at a charge of −1", "series": ["Guests on sites of Si at the I3 (T2) stacking fault on (0 0 0 1) in hexagonal-diamond Si"], "definition": "A segregation energy is that of the cell with the guest at a site, less that with it at the reference, 14.6 Å from the fault's middle. A negative one means that the fault binds the guest. The cell has a uniform background of opposite charge, and no free carriers. The record is for this charge alone, which needn't be the stable one.", "method": "r²SCAN in VASP 6.6.1, with plane waves and PAW, in a fixed periodic cell of 240 sites, in which the faults lie 32 Å apart and the guest 13.3 Å from its images. The learned potential PET-MAD, which knows no charge, relaxed 24 starts, with the guest or its neighbours pushed off each site. r²SCAN relaxed every atom, from each ideal site, shaken and without symmetry. It took the PAW files Si and B, and our own optimiser moved the atoms. Any Bader charges are critic2's, on VASP's grid, and any moments are within the PAW spheres. The plane waves had a cutoff of 400 eV, with Gaussian smearing of 0.01 eV, and energies are taken to zero width. The k-mesh was 2×2×1, shifted off Γ. Each final structure was run with and without spin, unless it had closed shells and a gap of over 0.4 eV, and the lower state kept. HSE06 and PBEsol repeated the main sites as single points on r²SCAN's structures, at 400 and 400 eV. The structures were scaled by 0.999 for PBEsol, which brings the pure host to that functional's own volume. HSE06 began from r²SCAN's spin, at the one k-point (¼, ¼, ¼) and with a coarser grid for the orbitals, and its energies add r²SCAN's change from those to its own mesh and grid. There is no spin–orbit coupling, and no vibration or temperature. Neighbours are listed out to 2.87 Å, or to 1.22 times the nearest one's distance if that is more. The clean fault's and the perfect crystal's values are from smaller cells, with their own meshes and cutoffs. VASP's warning BRMIX is harmless where it comes from starting a charged cell with neutral atoms' densities.", "known_errors": "No segregation energy has been checked against a measurement. Wider or longer cells moved ten guests' energies by 0.003 eV (3%) on average, and at most by 0.019. A search with about three times the starts, and harder shakes, changed one of 32 cases drawn at random by over 0.01 eV: an interstitial H, by 0.08. None of those guests had a lone pair. Any checks and tests that are quoted were made in another program, our DFT code, on like cells. On 33 cases in semiconductors, the two programs' segregation energies differed on average by 0.005 eV (2%) in r²SCAN and 0.004 (2%) in HSE06, and at most by 0.04 of 1.5 eV.", "segregation_energy_on_the_site_nearest_the_fault's_middle_eV": {"r2SCAN": -0.016, "HSE06": -0.012, "PBEsol": -0.014}, "agreement": "The methods agree on the sign. They span 0.004, or 29% of their mean size.", "lowest_site_near_the_fault": {"height_ang": -4.33, "segregation_energy_eV": {"r2SCAN": -0.05, "HSE06": -0.041, "PBEsol": -0.043}}, "sites": [{"height_ang": -1.19, "segregation_energy_eV": {"r2SCAN": -0.016, "HSE06": -0.012, "PBEsol": -0.014}, "r2SCAN": {"without_the_guest": {"stacking": "hexagonal", "neighbours_ang": "3 Si at 2.349, 1 Si at 2.372"}, "neighbours_ang": "3 Si at 2.075, 1 Si at 2.104", "move_off_the_site_ang": 0.01, "bader_charge_e": -1.2, "gap_on_a_mesh_that_misses_the_band_edges_eV": 0.9}}, {"height_ang": -1.98, "segregation_energy_eV": {"r2SCAN": -0.049, "HSE06": -0.041, "PBEsol": -0.043}, "r2SCAN": {"without_the_guest": {"stacking": "cubic", "neighbours_ang": "4 Si at 2.350"}, "neighbours_ang": "4 Si at 2.078", "move_off_the_site_ang": 0.0, "bader_charge_e": -1.2, "gap_on_a_mesh_that_misses_the_band_edges_eV": 0.9}}, {"height_ang": -4.33, "segregation_energy_eV": {"r2SCAN": -0.05, "HSE06": -0.041, "PBEsol": -0.043}, "r2SCAN": {"without_the_guest": {"stacking": "cubic", "neighbours_ang": "4 Si at 2.350"}, "neighbours_ang": "4 Si at 2.078", "move_off_the_site_ang": 0.0, "bader_charge_e": -1.2, "gap_on_a_mesh_that_misses_the_band_edges_eV": 0.86}}, {"height_ang": -5.13, "segregation_energy_eV": {"r2SCAN": -0.013}, "r2SCAN": {"without_the_guest": {"stacking": "hexagonal", "neighbours_ang": "3 Si at 2.349, 1 Si at 2.371"}, "neighbours_ang": "3 Si at 2.076, 1 Si at 2.106", "move_off_the_site_ang": 0.0, "bader_charge_e": -1.2, "gap_on_a_mesh_that_misses_the_band_edges_eV": 0.84}}, {"height_ang": -13.83, "segregation_energy_eV": {"r2SCAN": 0.0}, "r2SCAN": {"without_the_guest": {"stacking": "hexagonal", "neighbours_ang": "3 Si at 2.351, 1 Si at 2.369"}, "neighbours_ang": "3 Si at 2.076, 1 Si at 2.103", "move_off_the_site_ang": 0.0, "bader_charge_e": -1.2, "gap_on_a_mesh_that_misses_the_band_edges_eV": 0.74}}, {"height_ang": 14.63, "role": "the reference", "stands_at_eV": 0.0, "r2SCAN": {"without_the_guest": {"stacking": "hexagonal", "neighbours_ang": "3 Si at 2.351, 1 Si at 2.369"}, "neighbours_ang": "3 Si at 2.076, 1 Si at 2.103", "move_off_the_site_ang": 0.0, "bader_charge_e": -1.2, "gap_on_a_mesh_that_misses_the_band_edges_eV": 0.74}}], "clean_fault_r2SCAN": {"energy_mJ_per_m2": -84.4, "expansion_along_the_normal_ang": -0.052, "volume_for_each_site_ang3": 20.08}, "perfect_crystal_r2SCAN": {"space_group": "P6_3/mmc (194)", "unstrained_cell_to_which_the_indices_refer": {"a_ang": 3.829, "b_ang": 3.829, "c_ang": 6.337, "alpha": 90.0, "beta": 90.0, "gamma": 120.0}, "bulk_modulus_at_fixed_shape_and_sites_GPa": 97, "unstrained_gap_on_its_own_denser_mesh_eV": 0.62}, "structures_r2SCAN": {"about": "The atoms are those nearest the guest, in Å from it, with z along the fault's normal.", "cell_ang": [[11.487, -6.632, 0.0], [0.0, 13.264, 0.0], [0.0, 0.0, 31.632]], "at_a_height_of_-1.19_ang": ["B 0.000 0.000 0.000", "Si -1.693 -0.978 -0.694", "Si 0.000 1.956 -0.694", "Si 1.694 -0.978 -0.694", "Si -0.001 0.000 2.104", "Si 1.869 3.256 -0.005", "Si 3.754 -0.009 -0.004", "Si -1.885 -3.247 -0.005", "Si 1.885 -3.247 -0.004", "Si -3.755 -0.009 -0.005", "Si -1.870 3.256 -0.005", "Si -1.888 -1.090 -3.062", "Si 0.000 2.179 -3.061", "Si 1.887 -1.090 -3.061", "Si 0.000 2.155 3.112", "Si 1.865 -1.077 3.112", "Si -1.866 -1.078 3.112"], "at_the_reference": ["B 0.000 0.000 0.000", "Si -1.693 -0.977 -0.699", "Si 1.692 -0.978 -0.700", "Si -0.001 1.955 -0.700", "Si -0.001 -0.001 2.103", "Si 1.869 3.255 -0.006", "Si 3.753 -0.009 -0.006", "Si -1.885 -3.247 -0.006", "Si 1.884 -3.248 -0.006", "Si -3.755 -0.009 -0.006", "Si -1.870 3.256 -0.006", "Si -1.883 -1.087 -3.088", "Si 1.883 -1.088 -3.089", "Si -0.001 2.174 -3.089", "Si -1.867 -1.078 3.114", "Si 1.866 -1.078 3.114", "Si -0.001 2.154 3.114", "Si -0.001 -0.001 -3.972"]}, "run_times": ["r²SCAN relaxation of the perfect crystal, in VASP (4 atoms): 144 s on 16 vCPUs (AMD EPYC).", "r²SCAN relaxation of a fault, with single points of it and of the perfect crystal, in VASP (20 atoms): 182 s on 32 vCPUs (AMD EPYC).", "a search of a guest's sites and forms on the learned potential PET-MAD (240 atoms): 85 s on 16 vCPUs (Intel Xeon).", "r²SCAN runs of the wide cell without a guest, in VASP, 2 runs (240 atoms): 842 to 2,358 s each on 32 vCPUs (AMD EPYC).", "r²SCAN relaxation and single point of a guest at one site, in VASP, 6 runs (240 atoms): 2,088 to 3,368 s each on 32 vCPUs (AMD EPYC, Intel Xeon).", "HSE06 single points on r²SCAN's structures, in VASP, 4 runs (240 atoms): 2,479 to 4,477 s each on 32 vCPUs (AMD EPYC).", "PBEsol search for the perfect crystal's volume, in VASP (4 atoms): 27 s on 16 vCPUs (AMD EPYC).", "PBEsol single points on r²SCAN's structures, in VASP, 4 runs (240 atoms): 317 to 450 s each on 32 vCPUs (AMD EPYC, Intel Xeon)."]}